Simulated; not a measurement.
{"material": "amorphous SiO₂ on Si(111), slab 3 of 3", "what": "A dielectric film's permittivity, and the inverse capacitance of its ideal interface, calculated in r²SCAN+rVV10", "check_against_measurements": "Neither the interface capacitance nor the permittivity was checked against measurements on such a channel. On six capacitors the same method's interface capacitance failed its check, doing worse than guessing. So it is only this model interface's, and shouldn't be taken for a real device's.", "starting_cell": "A slab has 20 Å of the channel, at r²SCAN's lattice from VASP, under 13 Å of the insulator, in a cell of 51 Å² with vacuum on both sides. Hydrogen closes the channel's back, and one of its deep planes is held. The film is one small network of tetrahedra, which stands in for the glass but repeats with the cell. Its own bonds all join a cation to an anion, hydrogen closes its top, and the interface is abrupt, with no interlayer. By our own rule, the channel's 4 cut bonds go to the film's anions. 16 networks were annealed by switching bonds under a model of springs. The learned potential PET-MAD relaxed 12 of low energy, of which 12 kept their bonds. r²SCAN in our DFT code (PAW, 500 eV) relaxed the lowest 3 of those to 0.04 eV/Å. The runs that made it aren't among those below.", "relaxation": "r²SCAN+rVV10 in our DFT code relaxed that cell again, to 0.01 eV/Å, on r²SCAN's lattice, at which it leaves the channel in slight tension (about 0.6% in Ge), with no spin and with only its lowest 3 Å held. No atom moved more than 0.27 Å. It wasn't searched for unstable modes.", "warnings": ["The channel is only about 2 to 3 nm thick, so it is a quantum well and not a wafer's inversion layer. The inverse capacitance includes the carriers' depth in it, and so depends on its thickness, on their sign and density, and on whether the interface holds them. In many such cells they spread through the whole well.", "The k-mesh is too coarse to resolve the subbands away from Γ, or any other valleys, and there is no spin–orbit coupling. Neither effect was tested.", "So small a cell of a glass gives only rough values."], "definitions": "The permittivity is along the film's normal. For a film of thickness t, 1/C per area is t/(ε ε₀) plus this one interface's inverse capacitance, and a capacitor's other interface adds its own. t counts from an arbitrary plane between the two sides, at the height 28.37 Å in the structure below, and each Å by which that plane is moved into the film adds 11.29/ε m²/F. A negative value only means that the film acts thinner than t. The added oxide thickness is the same quantity in Å of SiO₂. The channel's quantum capacitance is left out, and is a further term in series, which can be far larger.", "with_relaxed_ions": {"method": "r²SCAN+rVV10, on 4×4 k-points with 0.026 eV of Fermi–Dirac smearing. A charged sheet over the film draws in 3×10¹² holes per cm², and the values come from a straight line through the potential's change in the film. The ions relax in its field, at 0 K, with the film free along its normal and in shear but clamped in its plane. Constant forces cancel those that the first relaxation left.", "program": "Our DFT code (PAW, 500 eV)", "known_error": "The inverse capacitance depends on the model by several m²/F. Two of CaF₂ on Si(111), with 20 and 30 Å of Si, differ by 3.2. Four of SiO₂ on Si(001), with different bonding, were nearly 5 apart in a trial, which missed our bar of 2.9. The permittivity's error is unknown here. In thicker, unstrained crystalline films on metals it was a median of 4% from measurements, but four of five above 30 were 18 to 110% too high.", "warnings": ["Some of these results are doubtful; see the notes after them."], "why_null": "The film is too thin or uneven for one permittivity, which varies by 4% in its middle.", "errors_from_the_lines_bend_and_any_leak_alone": {"permittivity": 0.2, "inverse_capacitance_m2_per_F": 0.8}, "static_permittivity": null, "inverse_interface_capacitance_m2_per_F": 5.2, "added_oxide_thickness_A": 1.8, "notes_on_the_results": {"warnings": ["The gate stack's results may be inaccurate because the permittivity varies by 3.9% near the middle of the film. Use a thicker film of one material."]}}, "with_frozen_ions": {"method": "r²SCAN+rVV10, on 4×4 k-points with 0.026 eV of Fermi–Dirac smearing. A charged sheet over the film draws in 3×10¹² holes per cm², and the values come from a straight line through the potential's change in the film. The ions are frozen.", "program": "Our DFT code (PAW, 500 eV)", "known_error": "The inverse capacitance depends on the model by several m²/F. Two of CaF₂ on Si(111), with 20 and 30 Å of Si, differ by 3.2. Four of SiO₂ on Si(001), with different bonding, were nearly 5 apart in a trial, which missed our bar of 2.9. The permittivity's error is unknown here. In thicker, unstrained crystalline films on metals it was 5% too high on average.", "warnings": ["Some of these results are doubtful; see the notes after them."], "errors_from_the_lines_bend_and_any_leak_alone": {"permittivity": 0.03, "inverse_capacitance_m2_per_F": 0.5}, "electronic_permittivity": 2.36, "inverse_interface_capacitance_m2_per_F": 4.7, "added_oxide_thickness_A": 1.6, "notes_on_the_results": {"warnings": ["The gate stack's results may be inaccurate because the permittivity varies by 1.2% near the middle of the film. Use a thicker film of one material."]}}, "structure": {"about": "As relaxed above.", "cell_in_the_plane_A": [[7.693, 0.0], [3.847, 6.662]], "symbols": "Si Si Si Si Si Si Si Si Si Si Si Si Si Si Si Si Si Si Si Si Si Si Si Si Si Si Si Si Si Si Si Si Si Si Si Si Si Si Si Si Si Si Si Si Si Si Si Si Si Si Si Si Si Si Si Si H H H H Si Si Si Si Si Si Si Si Si Si Si Si Si Si Si Si Si O O O O O O O O O O O O O O O O O O O O O O O O O O O O O O O O O O H H H H", "positions_A": "1.95 3.19 27.58; 5.77 3.31 27.52; 3.77 0.11 27.59; 11.53 6.65 27.52; 5.77 5.55 26.78; 9.55 5.50 26.99; 7.68 2.20 26.73; 3.87 2.24 26.63; 5.76 5.54 24.42; 9.58 5.53 24.56; 7.68 2.21 24.39; 3.85 2.22 24.32; 1.91 1.10 23.62; 3.81 4.47 23.66; 5.77 1.06 23.65; 7.69 4.44 23.65; 1.91 1.10 21.27; 3.82 4.45 21.30; 5.76 1.08 21.29; 7.69 4.44 21.30; 9.60 3.33 20.51; 5.75 3.32 20.54; 7.68 6.65 20.50; 7.68 -0.01 20.48; 1.91 3.32 18.15; 5.75 3.32 18.18; 3.83 -0.01 18.15; -0.01 -0.01 18.13; 5.76 5.54 17.37; 9.60 5.54 17.36; 7.67 2.22 17.37; 3.83 2.21 17.37; 5.76 5.54 15.02; 9.60 5.54 15.01; 7.68 2.22 15.02; 3.83 2.21 15.02; 1.91 1.10 14.24; 3.83 4.43 14.23; 5.76 1.10 14.23; 7.68 4.43 14.23; 1.91 1.10 11.89; 3.83 4.43 11.88; 5.75 1.10 11.88; 7.68 4.43 11.88; 1.91 3.32 11.10; 5.75 3.32 11.09; 3.83 -0.01 11.10; -0.01 -0.01 11.10; 1.91 3.32 8.74; 5.75 3.32 8.74; 3.83 -0.01 8.74; -0.01 -0.01 8.74; 5.75 5.54 7.98; 9.60 5.54 7.98; 7.68 2.21 7.98; 3.83 2.21 7.98; 5.75 5.54 6.49; 9.60 5.54 6.49; 7.68 2.21 6.49; 3.83 2.21 6.49; 8.37 3.69 36.67; 8.24 4.70 39.57; 4.36 6.53 30.68; 1.46 0.22 41.90; 6.34 1.49 36.70; 2.24 3.71 34.17; 5.26 3.45 30.67; 4.36 2.95 38.58; 10.12 6.36 41.38; 6.08 2.80 40.95; 6.39 5.58 35.13; 2.84 1.65 30.11; 2.47 0.55 39.03; 4.20 5.77 37.14; 9.54 6.12 32.47; 7.48 4.10 32.61; 4.20 1.39 34.38; 1.88 0.91 40.49; 4.75 3.25 40.12; 6.28 1.20 40.74; 8.39 5.19 31.77; 7.75 2.22 36.41; 1.30 0.05 38.05; 4.82 4.99 30.87; 2.10 2.78 29.19; 6.52 4.86 33.68; 9.70 3.79 35.77; 8.71 3.95 38.22; 3.51 2.76 33.88; 7.81 0.14 29.15; 3.99 4.33 37.84; 7.38 6.01 39.19; 4.01 2.44 30.94; 5.77 3.22 29.16; 5.33 1.70 35.47; 1.73 0.91 31.05; 10.49 6.58 36.98; 3.96 5.98 41.74; 3.05 0.45 35.00; 8.56 3.19 33.43; 4.92 0.71 33.12; 6.53 3.21 31.66; 6.85 0.07 31.53; 7.31 4.82 36.21; 9.54 5.23 40.38; 3.54 0.49 29.20; 3.15 1.89 38.43; 10.24 5.20 33.61; 7.37 3.66 40.45; 4.87 5.56 35.67; 5.69 2.25 37.97; 9.30 6.37 42.61; 6.39 5.98 42.35; 1.23 1.31 42.87; 5.86 3.09 42.37"}, "run_times": ["r²SCAN+rVV10 relaxation of the stack in our DFT code (115 atoms): 197 s on 16 vCPUs (AMD EPYC).", "r²SCAN+rVV10 gating of the stack with frozen ions in our DFT code (115 atoms): 364 s on 16 vCPUs (AMD EPYC).", "r²SCAN+rVV10 gating of the stack with relaxed ions in our DFT code (115 atoms): 858 s on 32 vCPUs (AMD EPYC)."]}